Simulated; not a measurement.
{"formula": "Y4CCl6", "space_group": "Pbam", "property": "orbital make-up of the electronic states", "method": {"name": "r²SCAN+rVV10, with Löwdin's projections of the states", "program": "our DFT code", "known_error": "In our tests on 61 crystals, our DFT code and VASP agreed within 0.05 eV on a centre and 1 point on a share nine times in ten, but another choice of orbitals often changes a share by 10 to 60% of itself, and typically moves a centre by 0.1 eV, or by 0.3 for an early metal's d and 0.7 for a metal's p."}, "notes": ["Our DFT code projects the states on free atoms' orbitals, made orthogonal by Löwdin's method, and our own script averages over energy, so counts and shares are approximate.", "A shell's centre is the mean energy of the middle 80% of its filled states, over all its element's atoms, and its marks are the means around their 10% and 90% points. Its count includes its share of the bonds, so a formally empty shell has one too.", "Energies are from the Fermi level, and states are counted down to −17 eV. A shell may have gaps between its marks, so its centre is a mean and needn't be a level. Weight in a distant band can pull a mark far out, and the centre too.", "Densities of states are of both spins, and are converged to about 5%, except beside narrow peaks and in dips. Those at the Fermi level are averaged over about 0.1 eV, so beside a steep edge they take in its tail.", "The rest of the states lies in shells that aren't named, such as most elements' outer s, or in no orbital, as between the atoms. Most metals' empty p shells aren't projected on, so their neighbours' counts and shares take in part of that weight.", "The d shell of Y is wide enough to take in part of the neighbours' states, so its weight in the filled states and at the Fermi level can be too high."], "values": {"filled_shells": {"Y 4d": {"electrons_per_atom": 1.7, "centre_eV": -3.75, "lower_mark_eV": -7.5, "upper_mark_eV": -0.2}, "C 2p": {"electrons_per_atom": 3.4, "centre_eV": -2.61, "lower_mark_eV": -2.9, "upper_mark_eV": -2.3}, "Cl 3p": {"electrons_per_atom": 5.4, "centre_eV": -5.88, "lower_mark_eV": -6.7, "upper_mark_eV": -4.9}}, "states_at_the_fermi_level_per_eV_per_atom": 0.31, "mean_states_per_eV_per_atom_in_ranges_from_the_fermi_level": {"−1.5 to 0 eV": 0.12, "−0.3 to 0 eV": 0.3, "0 to 0.3 eV": 0.26, "0 to 1.5 eV": 0.26}, "shares_at_the_fermi_level_percent": {"Y 4d": 88, "Cl 3p": 7, "C 2p": 1, "the rest": 4}, "states_at_the_fermi_level_per_eV_per_atom_of_its_element": {"Y 4d": 0.74, "C 2p": 0.043, "Cl 3p": 0.038}}, "structure": {"cell": {"a": 12.227, "b": 12.825, "c": 3.749}, "sites": [["Y", "4g", 0.1212, 0.1515, 0], ["Y", "4h", 0.1083, 0.9212, 0.5], ["C", "2a", 0, 0, 0], ["Cl", "4g", 0.2432, 0.826, 0], ["Cl", "4h", 0.0087, 0.2604, 0.5], ["Cl", "4h", 0.2389, 0.5769, 0.5]], "relaxed_in": "r²SCAN+rVV10", "starting_structure": "a guess, made by putting other elements into another crystal's structure, and relaxing or resizing it with learned potentials"}, "ground_state": {"method": "r²SCAN+rVV10", "program": "our DFT code", "energy_above_hull_meV_per_atom": 0, "magnetic_order": "none"}, "notes_on_the_results": {"notes": ["Within 1.5 eV of the Fermi level the density of states, per eV and atom and averaged over about 0.1 eV, is highest (0.50) at +1.30 eV. Unaveraged, it is under 0.002, as in a gap or a very light band, from about −2.07 to −0.67 eV."]}, "run_times": {"this_property": ["Our DFT code, r²SCAN+rVV10 single point with density of states (22 atoms, 90 k-points, 540-point k-mesh for the density of states): 70 s on 16 vCPUs (Intel Xeon)."]}}